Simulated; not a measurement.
{"material": "F-43m TaRuSb(110) on C2/m AlNbO₄(110)", "family": "junctions of semiconductors and insulators", "design": {"substrate": "AlNbO4", "film": "TaRuSb", "fit": 1}, "method": "One abrupt interface between two stoichiometric slabs in vacuum, at 0 K, with the film strained to the substrate. Indices are on the axes of each space group's standard setting. Each crystal was relaxed beforehand in r²SCAN+rVV10 in VASP. The learned potential PET-MAD ranked its faces and endings, and with D3 chose the arrangement, and but for magnetic metals and some other magnets set the film's thinning and inner displacements and each slab's far face, which DFT holds as they are. r²SCAN+rVV10 in our DFT code (PAW, 480 eV, dipole correction) relaxed up to 6 Å on each side of the interface, and the same atoms of each slab alone, for up to three pairs of endings. The values are those of the pair with the highest work of separation less the cost of its two cuts, which is the potential's less what the bare slabs gain in DFT. Band edges are those of the unstrained bulk crystals in HSE06, plus any spin–orbit shift from r²SCAN in VASP, lined up by the atoms' potentials in each slab's middle, and followed to the interface along any field there.", "check_against_measurements": {"summary": "The valence offsets were compared with published measurements on 103 pairs, whatever face was measured, and the conduction offsets on 40, many of them derived from measured gaps. They were 0.91 and 0.93 eV off (root mean square). Half of the valence offsets were within 0.38 eV, but 19 missed by over 1 eV, and the worst by 3.9 eV. Sorted afterwards, those with a face that is said to be made neutral by a partly filled plane, or with a warning of a field, did no better than predicting no change, and those with a gap of over 6 eV were about 1.2 eV off. The work and the dipole are unchecked. About a fifth of the library was added after this comparison: most of its magnets, ordered alloys and semimetals, every crystal of over 24 atoms, and those with Pr, Nd or a noble gas.", "properties": {"valence offset": {"bar": "missed, with a mean error in a change of 0.92 eV, against a bar of 0.35 and 1.76 for predicting no change", "least_change_taken_as_resolved": "0.95 eV"}, "conduction offset": {"bar": "missed, with a mean error in a change of 0.70 eV, against a bar of 0.35 and 1.42 for predicting no change", "least_change_taken_as_resolved": "0.95 eV"}}}, "known_limit": "Our DFT code often warns that a k-mesh, which is shifted off Γ, lacks the crystal's symmetry. For 107 bulk crystals with that warning, the HSE06 gaps were within 0.1 eV of VASP's. Its effect on the slabs is untested.", "warnings": ["Nothing tests how far the two crystals would react in time, or whether this interface could be grown. Other faces, endings or oxygen contents can give very different values."], "caution": "Some of these results are doubtful; see the notes after them.", "substrate": {"formula": "AlNbO4", "space_group": "C2/m", "lattice_lengths_A": [12.107, 3.755, 6.469], "face": "(110)", "cells_in_the_ending": 1, "outer_planes_before_relaxing": "O, AlO at 0.4 Å, NbO₂ at 0.9 Å, NbO₂ at 1.6 Å", "on_the_relaxed_bare_face": "each element's outermost atom lies at a depth of 0.0 Å for O, 0.6 Å for Al and 0.9 Å for Nb", "hse06_gap_eV": 5.12, "r2scan_rvv10_gap_without_spin_orbit_coupling_eV": 4.04, "spin_orbit_coupling_included": true, "bare_ionisation_energy_eV": 8.38, "bare_electron_affinity_eV": 3.27}, "film": {"formula": "TaRuSb", "space_group": "F-43m", "lattice_lengths_A": [6.141, 6.141, 6.141], "face": "(110)", "cells_in_the_ending": 1, "outer_planes_before_relaxing": "TaRuSb, TaRuSb at 2.2 Å", "on_the_relaxed_bare_face": "each element's outermost atom lies at a depth of 0.0 Å for Sb, 0.4 Å for Ru and 0.4 Å for Ta", "note": "The lattice lengths are the unstrained crystal's, and the bare levels the strained film's.", "hse06_gap_eV": 1.25, "r2scan_rvv10_gap_without_spin_orbit_coupling_eV": 0.86, "spin_orbit_coupling_included": true, "bare_ionisation_energy_eV": 4.75, "bare_electron_affinity_eV": 3.5}, "fit": "3 cells of TaRuSb(110) on 2 of AlNbO₄(110), with [1-1-2] along [1-12], in 78.4 Å² and 243 atoms; the film is strained by +1.5% and −3.4% in the plane and +1.2% along its normal", "values": {"valence_offset_eV": 3.58, "conduction_offset_eV": -0.29, "work_of_separation_J_per_m2": 1.52, "shortest_distance_across_A": 1.96, "interface_dipole_eV": -0.05, "alignment": "straddling (type I), with the lower conduction edge in TaRuSb and the higher valence edge in TaRuSb"}, "standard_errors": {}, "definitions": {"valence_offset_eV": "The film's valence edge less the substrate's.", "conduction_offset_eV": "The film's conduction edge less the substrate's.", "work_of_separation_J_per_m2": "The energy to part the interface into two relaxed slabs, with the film still strained.", "shortest_distance_across_A": "The shortest distance between an atom of the substrate and one of the film.", "interface_dipole_eV": "How far joining raises the film's levels against the substrate's, from where a common vacuum level puts them."}, "search": ["the learned potential PET-MAD, with D3's dispersion, relaxed 32 placings, and has a work of separation of 1.70 J/m² for this one", "AlNbO₄ ends, before relaxing and in one cell of its face, in O, AlO at 0.4 Å, NbO₂ at 0.9 Å, NbO₂ at 1.6 Å", "TaRuSb ends, before relaxing and in one cell of its face, in TaRuSb, TaRuSb at 2.2 Å"], "other_endings": [], "bonding": "shortest distance across 1.96 Å (Ta–O, the film's atom first); contacts within 1.17 times their covalent radii and 0.7 Å of both atoms' shortest: Ta–O 5.1 per nm² at 1.96–2.18 Å, Ru–O 2.6 per nm² at 2.17–2.18 Å, Ru–Nb 2.6 per nm² at 2.60–3.18 Å, Sb–Nb 1.3 per nm² at 2.77 Å", "structure": {"cell_A": [[-4.446, 6.187, 0.0], [-8.23, -6.187, 0.0], [0.0, 0.0, 57.6]], "symbols": "O O Al O Nb O O Nb O Al O O O O Al O Nb O O Nb O Al O O O O Al O Nb O O Nb O Al O O O O Al O Nb O O Nb O Al O O O O Al O Nb O O Nb O Al O O O O Al O Nb O O Nb O Al O O O O Al O Nb O O Nb O Al O O O O Al O Nb O O Nb O Al O O O O Al O Nb O O Nb O Al O O O O Al O Nb O O Nb O Al O O O O Al O Nb O O Nb O Al O O O O Al O Nb O O Nb O Al O O Ta Ru Sb Ta Ru Sb Ta Ru Sb Ta Ru Sb Ta Ru Sb Ta Ru Sb Ta Ru Sb Ta Ru Sb Ta Ru Sb Ta Ru Sb Ta Ru Sb Ta Ru Sb Ta Ru Sb Ta Ru Sb Ta Ru Sb Ta Ru Sb Ta Ru Sb Ta Ru Sb Ta Ru Sb Ta Ru Sb Ta Ru Sb Ta Ru Sb Ta Ru Sb Ta Ru Sb Ta Ru Sb Ta Ru Sb Ta Ru Sb Ta Ru Sb Ta Ru Sb Ta Ru Sb Ta Ru Sb Ta Ru Sb Ta Ru Sb", "substrate_atoms": 144, "positions_from_the_learned_potential_A": [[-4.24, -0.03, 6.67], [-2.5, 2.09, 7.02], [-2.54, 0.16, 7.31], [-8.68, -1.7, 7.14], [-8.95, -3.45, 7.59], [-0.73, 0.46, 7.42], [-5.29, 2.18, 8.04], [-11.69, -0.09, 8.12], [-3.64, 4.31, 8.37], [-3.58, 2.52, 8.61], [-3.34, 0.59, 8.91], [-9.76, -3.37, 9.24], [-5.49, 0.34, 10.17], [-3.71, 2.53, 10.51], [-3.63, 0.57, 10.77], [-9.79, -1.23, 11.02], [-9.93, -3.01, 11.16], [-1.87, 0.88, 11.3], [-8.25, -3.59, 11.68], [-8.41, -5.88, 11.85], [-4.76, 4.71, 11.97], [-4.61, 2.89, 12.19], [-4.5, 0.94, 12.41], [-2.76, 3.11, 12.75], [-8.46, -5.49, 13.77], [-4.83, 2.86, 14.1], [-4.72, 0.91, 14.32], [-10.91, -0.9, 14.54], [-2.82, 3.5, 14.67], [-2.98, 1.21, 14.84], [-9.36, -3.25, 15.25], [-1.29, 0.64, 15.42], [-7.76, -1.14, 15.54], [-7.62, -2.96, 15.76], [-5.61, 1.28, 15.98], [-3.88, 3.45, 16.32], [-1.35, 1.03, 17.34], [-7.84, -2.98, 17.67], [-5.84, 1.25, 17.89], [-12.03, -0.56, 18.11], [-3.93, 3.84, 18.24], [-4.09, 1.55, 18.41], [-10.47, -2.91, 18.82], [-2.4, 0.98, 18.99], [-8.88, -0.8, 19.11], [-8.73, -2.61, 19.33], [-8.62, -4.56, 19.55], [-4.99, 3.79, 19.89], [-2.46, 1.37, 20.91], [-8.95, -2.64, 21.24], [-8.84, -4.59, 21.46], [-6.8, -0.22, 21.68], [-5.04, 4.18, 21.81], [-5.21, 1.9, 22.06], [-3.35, 3.61, 22.43], [-3.51, 1.35, 22.57], [-9.96, -0.46, 22.73], [-9.81, -2.25, 22.84], [-1.43, 1.95, 23.07], [-7.9, -2.04, 23.59], [-3.4, 1.71, 24.62], [-10.02, -2.4, 24.75], [-1.52, 1.87, 24.84], [-1.52, 0.16, 25.36], [-8.13, -1.7, 25.52], [-8.18, -3.87, 25.64], [-4.52, 3.96, 25.54], [-4.7, 1.63, 26.14], [-11.24, -0.06, 25.84], [-11.1, -1.79, 26.03], [-3.15, 2.97, 27.17], [-9.43, -1.68, 27.04], [-10.57, -0.03, 6.67], [-8.84, 2.09, 7.02], [-8.88, 0.16, 7.31], [-2.34, -1.7, 7.14], [-7.06, 2.74, 7.59], [-7.07, 0.46, 7.42], [-7.18, -4.01, 8.04], [-5.35, -0.09, 8.12], [-5.53, -1.88, 8.37], [-5.48, -3.66, 8.61], [-9.68, 0.59, 8.91], [-7.87, 2.82, 9.24], [-11.82, 0.34, 10.17], [-5.6, -3.66, 10.51], [-9.97, 0.57, 10.77], [-3.45, -1.23, 11.02], [-8.04, 3.18, 11.16], [-8.21, 0.88, 11.3], [-6.36, 2.6, 11.68], [-6.52, 0.3, 11.85], [-6.65, -1.48, 11.97], [-6.5, -3.3, 12.19], [-10.84, 0.94, 12.41], [-4.66, -3.07, 12.75], [-6.57, 0.69, 13.77], [-6.73, -3.32, 14.1], [-11.06, 0.91, 14.32], [-4.58, -0.9, 14.54], [-4.71, -2.68, 14.67], [-9.32, 1.21, 14.84], [-7.47, 2.94, 15.25], [-7.63, 0.64, 15.42], [-5.87, 5.05, 15.54], [-5.73, 3.23, 15.76], [-7.51, -4.9, 15.98], [-5.77, -2.73, 16.32], [-7.68, 1.03, 17.34], [-5.95, 3.2, 17.67], [-7.73, -4.93, 17.89], [-5.69, -0.56, 18.11], [-5.82, -2.34, 18.24], [-10.43, 1.55, 18.41], [-4.14, -2.91, 18.82], [-8.74, 0.98, 18.99], [-2.54, -0.8, 19.11], [-6.84, 3.57, 19.33], [-6.73, 1.62, 19.55], [-6.88, -2.39, 19.89], [-8.8, 1.37, 20.91], [-7.06, 3.54, 21.24], [-6.95, 1.59, 21.46], [-0.46, -0.22, 21.68], [-6.94, -2.0, 21.81], [-7.11, -4.29, 22.0], [-5.24, -2.56, 22.34], [-9.87, 1.33, 22.57], [-3.68, -0.42, 22.71], [-3.53, -2.26, 22.83], [-7.84, 1.96, 23.12], [-6.18, 4.2, 23.41], [-9.97, 1.82, 24.48], [-3.76, -2.29, 24.75], [-8.1, 1.89, 24.95], [-8.01, 0.08, 25.33], [-6.23, 4.57, 25.29], [-6.36, 2.17, 25.5], [-6.45, -2.17, 26.65], [-6.48, -4.54, 26.33], [-4.74, -0.19, 26.16], [-4.56, -1.97, 26.37], [-8.97, 2.34, 26.61], [-2.74, -1.83, 27.02], [-10.57, -2.43, 50.62], [-8.39, -3.94, 50.61], [-10.72, 0.51, 50.93], [-8.33, -5.52, 48.62], [-10.62, -0.92, 48.55], [-4.48, 3.72, 48.49], [-10.56, -2.44, 46.33], [-8.39, -3.98, 46.34], [-10.71, 0.62, 46.38], [-8.34, -5.52, 44.17], [-10.62, -0.88, 44.17], [-4.48, 3.72, 44.17], [-10.56, -2.43, 41.97], [-8.39, -3.98, 41.97], [-10.71, 0.62, 41.97], [-8.34, -5.52, 39.77], [-10.62, -0.88, 39.77], [-4.48, 3.72, 39.77], [-10.56, -2.43, 37.58], [-8.39, -3.98, 37.58], [-10.71, 0.62, 37.58], [-8.34, -5.52, 35.38], [-10.62, -0.88, 35.38], [-4.48, 3.72, 35.38], [-10.57, -2.44, 33.2], [-8.39, -4.0, 33.23], [-10.69, 0.62, 33.21], [-8.34, -5.57, 31.08], [-10.57, -0.93, 31.07], [-4.45, 3.72, 30.92], [-10.28, -2.52, 28.73], [-8.31, -3.99, 29.03], [-10.76, 0.48, 28.9], [-6.57, 3.76, 50.62], [-4.39, 2.24, 50.61], [-2.27, 0.51, 50.93], [-4.33, 0.66, 48.62], [-2.17, -0.92, 48.55], [-4.26, -2.46, 48.49], [-6.56, 3.75, 46.33], [-4.39, 2.21, 46.34], [-2.26, 0.62, 46.38], [-4.33, 0.66, 44.17], [-2.17, -0.88, 44.17], [-4.26, -2.47, 44.17], [-6.56, 3.76, 41.97], [-4.39, 2.21, 41.97], [-2.26, 0.62, 41.97], [-4.33, 0.66, 39.77], [-2.17, -0.88, 39.77], [-4.26, -2.47, 39.77], [-6.56, 3.76, 37.58], [-4.39, 2.21, 37.58], [-2.26, 0.62, 37.58], [-4.33, 0.66, 35.38], [-2.17, -0.88, 35.38], [-4.26, -2.47, 35.38], [-6.55, 3.76, 33.17], [-4.39, 2.22, 33.17], [-2.28, 0.61, 33.18], [-4.36, 0.71, 30.95], [-2.18, -0.94, 31.02], [-4.31, -2.44, 31.0], [-6.66, 3.68, 28.79], [-4.45, 2.28, 28.68], [-2.21, 0.6, 28.86], [-6.34, -2.43, 50.62], [-8.61, 2.24, 50.61], [-6.49, 0.51, 50.93], [-8.55, 0.66, 48.62], [-6.39, -0.92, 48.55], [-8.49, -2.46, 48.49], [-6.34, -2.44, 46.33], [-8.62, 2.21, 46.34], [-6.48, 0.62, 46.38], [-8.56, 0.66, 44.17], [-6.39, -0.88, 44.17], [-8.48, -2.47, 44.17], [-6.34, -2.43, 41.97], [-8.62, 2.21, 41.97], [-6.48, 0.62, 41.97], [-8.56, 0.66, 39.77], [-6.39, -0.88, 39.77], [-8.48, -2.47, 39.77], [-6.34, -2.43, 37.58], [-8.62, 2.21, 37.58], [-6.48, 0.62, 37.58], [-8.56, 0.66, 35.38], [-6.39, -0.88, 35.38], [-8.48, -2.47, 35.38], [-6.33, -2.42, 33.21], [-8.63, 2.22, 33.18], [-6.48, 0.64, 33.19], [-8.57, 0.72, 30.99], [-6.4, -0.83, 31.02], [-8.44, -2.44, 31.1], [-6.43, -2.38, 28.8], [-8.79, 2.34, 28.78], [-6.56, 0.63, 28.76]], "relaxed_positions_A": [[-4.24, -0.03, 6.67], [-2.5, 2.09, 7.02], [-2.54, 0.16, 7.31], [-8.68, -1.7, 7.14], [-8.95, -3.45, 7.59], [-0.73, 0.46, 7.42], [-5.29, 2.18, 8.04], [-11.69, -0.09, 8.12], [-3.64, 4.31, 8.37], [-3.58, 2.52, 8.61], [-3.34, 0.59, 8.91], [-9.76, -3.37, 9.24], [-5.49, 0.34, 10.17], [-3.71, 2.53, 10.51], [-3.63, 0.57, 10.77], [-9.79, -1.23, 11.02], [-9.93, -3.01, 11.16], [-1.87, 0.88, 11.3], [-8.25, -3.59, 11.68], [-8.41, -5.88, 11.85], [-4.76, 4.71, 11.97], [-4.61, 2.89, 12.19], [-4.5, 0.94, 12.41], [-2.76, 3.11, 12.75], [-8.46, -5.49, 13.77], [-4.83, 2.86, 14.1], [-4.72, 0.91, 14.32], [-10.91, -0.9, 14.54], [-2.82, 3.5, 14.67], [-2.98, 1.21, 14.84], [-9.36, -3.25, 15.25], [-1.29, 0.64, 15.42], [-7.76, -1.14, 15.54], [-7.62, -2.96, 15.76], [-5.61, 1.28, 15.98], [-3.88, 3.45, 16.32], [-1.35, 1.03, 17.34], [-7.84, -2.98, 17.67], [-5.84, 1.25, 17.89], [-12.03, -0.56, 18.11], [-3.93, 3.84, 18.24], [-4.09, 1.55, 18.41], [-10.47, -2.91, 18.82], [-2.4, 0.98, 18.99], [-8.88, -0.8, 19.11], [-8.73, -2.61, 19.33], [-8.62, -4.56, 19.55], [-4.99, 3.79, 19.89], [-2.46, 1.37, 20.91], [-8.95, -2.64, 21.24], [-8.84, -4.59, 21.46], [-6.8, -0.22, 21.68], [-5.04, 4.18, 21.81], [-5.21, 1.91, 22.05], [-3.34, 3.62, 22.41], [-3.5, 1.36, 22.61], [-9.97, -0.45, 22.72], [-9.8, -2.24, 22.85], [-1.43, 1.93, 23.07], [-7.92, -2.04, 23.55], [-3.37, 1.68, 24.59], [-10.02, -2.41, 24.72], [-1.5, 1.85, 24.85], [-1.52, 0.13, 25.36], [-8.14, -1.73, 25.54], [-8.17, -3.86, 25.63], [-4.49, 3.95, 25.42], [-4.7, 1.66, 26.15], [-11.21, -0.03, 25.79], [-11.1, -1.75, 25.97], [-3.18, 2.98, 27.12], [-9.46, -1.65, 26.99], [-10.57, -0.03, 6.67], [-8.84, 2.09, 7.02], [-8.88, 0.16, 7.31], [-2.34, -1.7, 7.14], [-7.06, 2.74, 7.59], [-7.07, 0.46, 7.42], [-7.18, -4.01, 8.04], [-5.35, -0.09, 8.12], [-5.53, -1.88, 8.37], [-5.48, -3.66, 8.61], [-9.68, 0.59, 8.91], [-7.87, 2.82, 9.24], [-11.82, 0.34, 10.17], [-5.6, -3.66, 10.51], [-9.97, 0.57, 10.77], [-3.45, -1.23, 11.02], [-8.04, 3.18, 11.16], [-8.21, 0.88, 11.3], [-6.36, 2.6, 11.68], [-6.52, 0.3, 11.85], [-6.65, -1.48, 11.97], [-6.5, -3.3, 12.19], [-10.84, 0.94, 12.41], [-4.66, -3.07, 12.75], [-6.57, 0.69, 13.77], [-6.73, -3.32, 14.1], [-11.06, 0.91, 14.32], [-4.58, -0.9, 14.54], [-4.71, -2.68, 14.67], [-9.32, 1.21, 14.84], [-7.47, 2.94, 15.25], [-7.63, 0.64, 15.42], [-5.87, 5.05, 15.54], [-5.73, 3.23, 15.76], [-7.51, -4.9, 15.98], [-5.77, -2.73, 16.32], [-7.68, 1.03, 17.34], [-5.95, 3.2, 17.67], [-7.73, -4.93, 17.89], [-5.69, -0.56, 18.11], [-5.82, -2.34, 18.24], [-10.43, 1.55, 18.41], [-4.14, -2.91, 18.82], [-8.74, 0.98, 18.99], [-2.54, -0.8, 19.11], [-6.84, 3.57, 19.33], [-6.73, 1.62, 19.55], [-6.88, -2.39, 19.89], [-8.8, 1.37, 20.91], [-7.06, 3.54, 21.24], [-6.95, 1.59, 21.46], [-0.46, -0.22, 21.68], [-6.94, -2.0, 21.81], [-7.1, -4.28, 21.97], [-5.24, -2.55, 22.33], [-9.88, 1.35, 22.6], [-3.69, -0.42, 22.68], [-3.52, -2.25, 22.85], [-7.84, 1.96, 23.11], [-6.18, 4.22, 23.39], [-9.96, 1.83, 24.45], [-3.75, -2.27, 24.75], [-8.1, 1.87, 24.95], [-8.0, 0.06, 25.29], [-6.22, 4.53, 25.31], [-6.38, 2.2, 25.5], [-6.42, -2.19, 26.57], [-6.45, -4.53, 26.43], [-4.74, -0.16, 26.16], [-4.54, -1.95, 26.37], [-8.95, 2.34, 26.58], [-2.75, -1.77, 27.06], [-10.62, -2.48, 50.61], [-8.45, -4.0, 50.6], [-10.77, 0.46, 50.93], [-8.39, -5.57, 48.61], [-10.67, -0.97, 48.54], [-4.54, 3.67, 48.49], [-10.62, -2.49, 46.33], [-8.45, -4.03, 46.34], [-10.76, 0.57, 46.38], [-8.39, -5.57, 44.17], [-10.67, -0.93, 44.17], [-4.53, 3.66, 44.17], [-10.62, -2.48, 41.97], [-8.45, -4.03, 41.97], [-10.76, 0.57, 41.97], [-8.39, -5.57, 39.77], [-10.67, -0.93, 39.77], [-4.53, 3.66, 39.77], [-10.62, -2.48, 37.57], [-8.45, -4.03, 37.57], [-10.76, 0.57, 37.57], [-8.39, -5.57, 35.37], [-10.67, -0.93, 35.37], [-4.53, 3.66, 35.37], [-10.61, -2.49, 33.19], [-8.45, -4.06, 33.2], [-10.75, 0.57, 33.21], [-8.37, -5.62, 31.05], [-10.61, -0.99, 31.07], [-4.51, 3.67, 30.93], [-10.32, -2.52, 28.69], [-8.37, -4.04, 28.93], [-10.84, 0.39, 28.89], [-6.62, 3.7, 50.61], [-4.44, 2.19, 50.6], [-2.32, 0.46, 50.93], [-4.38, 0.61, 48.61], [-2.22, -0.97, 48.54], [-4.32, -2.51, 48.49], [-6.61, 3.7, 46.33], [-4.44, 2.16, 46.34], [-2.31, 0.57, 46.38], [-4.39, 0.61, 44.17], [-2.22, -0.93, 44.17], [-4.31, -2.52, 44.17], [-6.61, 3.71, 41.97], [-4.44, 2.16, 41.97], [-2.31, 0.57, 41.97], [-4.39, 0.61, 39.77], [-2.22, -0.93, 39.77], [-4.31, -2.52, 39.77], [-6.61, 3.71, 37.57], [-4.44, 2.16, 37.57], [-2.31, 0.57, 37.57], [-4.39, 0.61, 35.37], [-2.22, -0.93, 35.37], [-4.31, -2.52, 35.37], [-6.6, 3.71, 33.16], [-4.46, 2.16, 33.15], [-2.34, 0.56, 33.17], [-4.44, 0.66, 30.93], [-2.24, -0.97, 30.96], [-4.38, -2.51, 30.99], [-6.72, 3.63, 28.79], [-4.51, 2.24, 28.68], [-2.29, 0.66, 28.91], [-6.4, -2.48, 50.61], [-8.67, 2.19, 50.6], [-6.55, 0.46, 50.93], [-8.61, 0.61, 48.61], [-6.45, -0.97, 48.54], [-8.54, -2.51, 48.49], [-6.39, -2.49, 46.33], [-8.67, 2.16, 46.34], [-6.54, 0.57, 46.38], [-8.61, 0.61, 44.17], [-6.45, -0.93, 44.17], [-8.54, -2.52, 44.17], [-6.39, -2.48, 41.97], [-8.67, 2.16, 41.97], [-6.54, 0.57, 41.97], [-8.61, 0.61, 39.77], [-6.45, -0.93, 39.77], [-8.54, -2.52, 39.77], [-6.39, -2.48, 37.57], [-8.67, 2.16, 37.57], [-6.54, 0.57, 37.57], [-8.61, 0.61, 35.37], [-6.45, -0.93, 35.37], [-8.54, -2.52, 35.37], [-6.39, -2.46, 33.19], [-8.68, 2.17, 33.17], [-6.55, 0.59, 33.2], [-8.62, 0.67, 30.98], [-6.46, -0.89, 31.03], [-8.49, -2.53, 31.06], [-6.48, -2.36, 28.74], [-8.88, 2.28, 28.75], [-6.64, 0.56, 28.76]], "largest_force_eV_per_A": 0.028}, "notes_on_the_results": {"warnings": ["Alone, the slab of TaRuSb has states deep in its gap, as a face that isn't fully reconstructed does. Its bare levels, the dipole and the work may therefore be far from a real surface's, and so may the line-up where the crystals hardly bond."]}, "run_times": ["structure search with the learned potential PET-MAD and D3 (243 atoms): 603 s on 16 vCPUs (AMD EPYC).", "r²SCAN+rVV10 potentials and edges of a bulk crystal in our DFT code, 2 runs (3 to 12 atoms): 5 to 6 s each on 16 vCPUs (AMD EPYC).", "HSE06 band edges of a bulk crystal in our DFT code, 2 runs (3 to 12 atoms): 8 to 10 s each on 16 vCPUs (AMD EPYC).", "r²SCAN+rVV10 relaxation of a slab in our DFT code, 3 runs (99 to 243 atoms): 84 to 1,800 s each on 16 vCPUs (Intel Xeon).", "r²SCAN+rVV10 single point of a slab in our DFT code, 3 runs (99 to 243 atoms): 90 to 1,372 s each on 16 vCPUs (Intel Xeon)."]}